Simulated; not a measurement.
{"material": "Fm-3m CrN(100) on Pm-3m KMnF₃(100)", "family": "junctions of semiconductors and insulators", "design": {"substrate": "KMnF3", "film": "CrN", "fit": 1}, "method": "Our DFT code. r²SCAN+rVV10 with PAW at 480 eV and a dipole correction, on two stoichiometric slabs that meet at one interface, in vacuum. A metal's slab is about 12 Å thick, and another's about 18 to 22 Å, or less in the densest crystals. The learned potential PET-MAD, with D3, thins the strained film, relaxes each slab's far face, and searches the placings of a few stored endings. It moves a magnetic metal, and some other magnets, only as a whole, and those thin as a usual metal does. For up to three pairs of endings, DFT then relaxes up to 6 Å on each side of the interface, with the rest of the film rigid, and the same atoms of each slab alone. The values are those of the pair with the highest work of separation less the cost of its two cuts, which is the potential's less what the bare slabs gain in DFT. Band edges are the unstrained bulk crystals' in HSE06, plus spin–orbit shifts from r²SCAN in VASP where an element is as heavy as Cu (in a magnet, only with Se, Br, Te or I). They are lined up by the atoms' potentials in each slab's middle, and followed to the interface along any field there. Where a metal's carriers enter r²SCAN's own bands, they are read just behind the relaxed atoms. The crystals were relaxed once beforehand in VASP's r²SCAN+rVV10, and PET-MAD ranked their faces.", "check_against_measurements": {"summary": "The valence offsets were compared with published measurements on 103 pairs, whatever face was measured, and the conduction offsets on 40, many of them derived from measured gaps. They were 0.91 and 0.93 eV off (root mean square). Half of the valence offsets were within 0.38 eV, but 19 missed by over 1 eV, and the worst by 3.9 eV. Sorted afterwards, those with a face that is said to be made neutral by a partly filled plane, or with a warning of a field, did no better than predicting no change, and those with a gap of over 6 eV were about 1.2 eV off. The work and the dipole are unchecked. About a fifth of the library was added after this comparison: most of its magnets, ordered alloys and semimetals, every crystal of over 24 atoms, and those with Pr, Nd or a noble gas.", "properties": {"valence offset": {"bar": "missed, with a mean error in a change of 0.92 eV, against a bar of 0.35 and 1.76 for predicting no change", "least_change_taken_as_resolved": "0.95 eV"}, "conduction offset": {"bar": "missed, with a mean error in a change of 0.70 eV, against a bar of 0.35 and 1.42 for predicting no change", "least_change_taken_as_resolved": "0.95 eV"}}}, "known_limit": "Our DFT code often warns that a k-mesh, which is shifted off Γ, lacks the crystal's symmetry. For 107 bulk crystals with that warning, the HSE06 gaps were within 0.1 eV of VASP's. Its effect on the slabs is untested.", "no_result": "The electrons did not reach self-consistency.", "run_times": ["structure search with the learned potential PET-MAD and D3 (138 atoms): 232 s on 16 vCPUs (AMD EPYC).", "r²SCAN+rVV10 potentials and edges of a bulk crystal in our DFT code, 2 runs (4 to 10 atoms): 5 to 7 s each on 16 vCPUs (AMD EPYC).", "HSE06 band edges of a bulk crystal in our DFT code, 2 runs (4 to 10 atoms): 26 to 36 s each on 16 vCPUs (Intel Xeon).", "r²SCAN+rVV10 relaxation of a slab in our DFT code, with no result: 21,613 s on 16 vCPUs (Intel Xeon).", "r²SCAN+rVV10 relaxation of a slab in our DFT code, 2 runs (50 to 88 atoms): 346 to 665 s each on 16 vCPUs (Intel Xeon).", "r²SCAN+rVV10 single point of a slab in our DFT code, 2 runs (50 to 88 atoms): 48 to 168 s each on 16 vCPUs (Intel Xeon)."]}